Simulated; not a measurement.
{"series": "Paramagnetic pairs with an interstitial Li in wurtzite GaN, at the charge 0", "what_changes": "its partner (a small v is a vacancy)", "about": "These values are gathered from the members' own records, and the series may have further members that aren't given here. A pair of members is compared in the methods that have both. The methods disagree on it if two put it in opposite orders, each by more than any stated margin, and it's otherwise too close to tell if one is within that margin. Signs are counted likewise. A percentage is null where the mean size is within the margin. Agreement between methods doesn't show that they're right.", "quantities": [{"quantity": "the principal hyperfine coupling of ⁶⁹Ga, for the shell and along the axis where it's largest in HSE06, in MHz", "methods_and_checks": ["These are calculated by DFT in VASP, in HSE06, a dielectric-dependent PBE0, r²SCAN and PBEsol, all at HSE06's static structure, with no spin–orbit coupling. Even in the hybrids, a small isotropic part can be off by tens of per cent or more for that reason, as each record's tests on radicals show. Each cell has one k-point. For the same spin density a coupling goes as 1/S. Against measured couplings, HSE06's median error in size was 7% for nuclei other than transition-metal guests' own, which passed our check, and 39% for those, which missed it: d³ and d⁵ ions were too small, and the d⁷ and d⁸ ions of Co, Ni and Cu too large."], "members": [{"member": "Fe_Ga, S = 2", "HSE06": 12.2, "DD-PBE0": 13.1, "r²SCAN": 14.5, "PBEsol": 16.8}, {"member": "Li_Ga, S = 1/2", "HSE06": -95.7, "DD-PBE0": -91.2, "r²SCAN": -91.5, "PBEsol": -60.8}, {"member": "Mn_Ga, S = 5/2", "HSE06": 13.3, "DD-PBE0": 14.5, "r²SCAN": 17.0, "PBEsol": 19.6}], "agreement": {"margin": 1.0, "all methods": {"on_each_member's_sign": {"agree": 3, "disagree": 0}, "on_each_pair's_order": {"agree": 3, "disagree": 0}}, "DD-PBE0 against HSE06": {"on_each_member's_sign": {"agree": 3, "disagree": 0}, "on_each_pair's_order": {"agree": 3, "disagree": 0}, "mean_difference": 2.2, "mean_absolute_difference_as_percent_of_the_mean_size": 5.4, "mean_absolute_difference_in_changes_between_members_as_percent_of_their_mean_size": 3.3}, "r²SCAN against HSE06": {"on_each_member's_sign": {"agree": 3, "disagree": 0}, "on_each_pair's_order": {"agree": 3, "disagree": 0}, "mean_difference": 3.4, "mean_absolute_difference_as_percent_of_the_mean_size": 8.4, "mean_absolute_difference_in_changes_between_members_as_percent_of_their_mean_size": 1.7}, "PBEsol against HSE06": {"on_each_member's_sign": {"agree": 3, "disagree": 0}, "on_each_pair's_order": {"agree": 3, "disagree": 0}, "mean_difference": 15.3, "mean_absolute_difference_as_percent_of_the_mean_size": 37.8, "mean_absolute_difference_in_changes_between_members_as_percent_of_their_mean_size": 27.8}}}, {"quantity": "the principal hyperfine coupling of ¹⁴N, for the shell and along the axis where it's largest in HSE06, in MHz", "methods_and_checks": ["These are calculated by DFT in VASP, in HSE06, a dielectric-dependent PBE0, r²SCAN and PBEsol, all at HSE06's static structure, with no spin–orbit coupling. Even in the hybrids, a small isotropic part can be off by tens of per cent or more for that reason, as each record's tests on radicals show. Each cell has one k-point. For the same spin density a coupling goes as 1/S. Against measured couplings, HSE06's median error in size was 7% for nuclei other than transition-metal guests' own, which passed our check, and 39% for those, which missed it: d³ and d⁵ ions were too small, and the d⁷ and d⁸ ions of Co, Ni and Cu too large."], "members": [{"member": "Fe_Ga, S = 2", "HSE06": 4.89, "DD-PBE0": 5.06, "r²SCAN": 6.13, "PBEsol": 5.53}, {"member": "Li_Ga, S = 1/2", "HSE06": 96.9, "DD-PBE0": 89.6, "r²SCAN": 102.0, "PBEsol": 53.4}, {"member": "Mn_Ga, S = 5/2", "HSE06": 3.38, "DD-PBE0": 3.53, "r²SCAN": 4.62, "PBEsol": 3.97}], "agreement": {"margin": 1.0, "all methods": {"on_each_member's_sign": {"agree": 3, "disagree": 0}, "on_each_pair's_order": {"agree": 3, "disagree": 0}}, "DD-PBE0 against HSE06": {"on_each_member's_sign": {"agree": 3, "disagree": 0}, "on_each_pair's_order": {"agree": 3, "disagree": 0}, "mean_difference": -2.33, "mean_absolute_difference_as_percent_of_the_mean_size": 7.2, "mean_absolute_difference_in_changes_between_members_as_percent_of_their_mean_size": 8.0}, "r²SCAN against HSE06": {"on_each_member's_sign": {"agree": 3, "disagree": 0}, "on_each_pair's_order": {"agree": 3, "disagree": 0}, "mean_difference": 2.53, "mean_absolute_difference_as_percent_of_the_mean_size": 7.2, "mean_absolute_difference_in_changes_between_members_as_percent_of_their_mean_size": 4.1}, "PBEsol against HSE06": {"on_each_member's_sign": {"agree": 3, "disagree": 0}, "on_each_pair's_order": {"agree": 3, "disagree": 0}, "mean_difference": -14.1, "mean_absolute_difference_as_percent_of_the_mean_size": 42.5, "mean_absolute_difference_in_changes_between_members_as_percent_of_their_mean_size": 47.2}}}]}